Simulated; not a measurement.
{"formula": "Zr4Mn3Ir", "space_group": "P2/m", "property": "altermagnetism and spin splitting", "method": {"name": "r²SCAN", "program": "dft", "known_error": "Its classing of a given order agreed with a second analysis for all 137 antiferromagnets in our tests, so it is as sure as the calculated order and structure."}, "notes": ["These values belong to the calculated collinear order, which may well not be the real one, and another order would have others.", "The values leave out spin–orbit coupling.", "The remaining notes are on the crystal's structure and ground state.", "r²SCAN can give a metal moments that are too large, or that the real one lacks, and can choose the wrong order.", "r²SCAN's large moments on Mn made several metals' volumes over 5% too large in our tests."], "caution": "The crystal's structure or ground state is in some doubt; see the notes after the results.", "values": {"is_altermagnet": false, "largest_spin_moment_within_a_sphere_μB": 3.61}, "structure": {"cell": {"a": 4.874, "b": 3.146, "c": 9.664, "beta": 96.95}, "sites": [["Zr", "1a", 0, 0, 0], ["Zr", "1c", 0, 0, 0.5], ["Zr", "2m", 0.4488, 0, 0.2572], ["Mn", "1e", 0.5, 0.5, 0], ["Mn", "2n", 0.0783, 0.5, 0.7606], ["Ir", "1h", 0.5, 0.5, 0.5]], "relaxed_in": "r²SCAN", "starting_structure": "a guess, made by putting other elements into a known structure and scaling its cell"}, "ground_state": {"method": "r²SCAN", "program": "dft", "energy_above_hull_meV_per_atom": 126, "magnetic_order": "antiferromagnetic"}, "notes_on_the_results": {"notes": ["In the calculated order, spins are parallel out to 3.15 Å, and opposed in all of the Mn1–Mn2 pairs at 3.86 Å and in none at 4.28 Å. An element's sites are numbered as they come in the structure. The real crystal's pattern can be another.", "It isn't an altermagnet, since a translation takes one spin's atoms to the other's, which makes the two spins' bands the same at every k-point. None of the orders that were searched is one.", "The remaining notes are on the crystal's structure and ground state.", "The crystal's relaxation began in space group Pmmm with 8 atoms in the primitive cell, and didn't keep that symmetry.", "Against the structure on which the magnetic orders were first compared, the lowest one's relaxation strains the crystal by up to 8.2% and shifts atoms by up to 0.38 Å."]}}